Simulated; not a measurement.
{"formula": "Rb2Y4Cu4S9", "space_group": "C2/m", "property": "Bader charges", "method": {"name": "r²SCAN, with Bader's analysis of the density", "program": "our DFT code", "known_error": "In our tests on over 100 crystals, our DFT code's and VASP's mean charges of an element differed by 0.01 e in the median, and by about 0.3 e at most, in perchlorates, where our DFT code's match a calculation with all the electrons."}, "notes": ["Sites are numbered by element in the order of the structure's list, and are given only where an element's atoms differ by 0.05 e or more.", "A Bader charge is not an oxidation state: in a salt it's usually smaller, and in an alloy it also counts how the atoms share the space.", "Our own script averages the atoms' charges, and gives any maximum of the density on a bond between two like atoms of a non-metal or metalloid to those atoms.", "The remaining notes are on the crystal's structure and ground state.", "r²SCAN puts Cu's and Ag's filled d levels too high, so such a compound's gap is typically 0.6 to 1.1 eV too narrow, and can close."], "values": {"mean_charges_e": {"Rb": 0.81, "Y": 2.0, "Cu": 0.45, "S": -1.27}, "charges_of_unlike_sites_e": {"S1": -1.43, "S2": -1.27, "S3": -1.33, "S4": -1.21, "S5": -1.2}, "mean_basin_volumes_Å3": {"Rb": 25.1, "Y": 14.3, "Cu": 13.8, "S": 27.8}}, "structure": {"cell": {"a": 13.843, "b": 3.953, "c": 15.968, "beta": 109.14}, "sites": [["Rb", "4i", 0.0277, 0, 0.7697], ["Y", "4i", 0.2327, 0, 0.604], ["Y", "4i", 0.3456, 0, 0.9461], ["Cu", "4i", 0.2489, 0, 0.229], ["Cu", "4i", 0.4324, 0, 0.54], ["S", "2a", 0, 0, 0], ["S", "4i", 0.1385, 0, 0.4263], ["S", "4i", 0.2966, 0, 0.1009], ["S", "4i", 0.3418, 0, 0.7772], ["S", "4i", 0.3914, 0, 0.3756]], "relaxed_in": "r²SCAN", "starting_structure": "a guess, made by putting other elements into another crystal's structure, and relaxing or resizing it with learned potentials"}, "ground_state": {"method": "r²SCAN", "program": "our DFT code", "energy_above_hull_meV_per_atom": 1, "magnetic_order": "none"}, "run_times": {"this_property": ["Our DFT code, r²SCAN single point with Bader charges (19 atoms, 120 k-points): 30 s on 16 vCPUs (Intel Xeon)."]}}